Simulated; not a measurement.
{"material": "P6₃/mmc Tl(10-11) on P2₁/c HfO₂(11-1)", "family": "metals on semiconductors and insulators", "design": {"substrate": "HfO2", "film": "Tl", "fit": 1}, "method": "One abrupt interface between two stoichiometric slabs in vacuum, at 0 K, with the film strained to the substrate. Indices are on the axes of each space group's standard setting. Each crystal was relaxed beforehand in r²SCAN+rVV10 in VASP. The learned potential PET-MAD ranked its faces and endings, and with D3 chose the arrangement, and but for magnetic metals and some other magnets set the film's thinning and inner displacements and each slab's far face, which DFT holds as they are. r²SCAN+rVV10 in our DFT code (PAW, 480 eV, dipole correction) relaxed up to 6 Å on each side of the interface, and the same atoms of each slab alone, for up to three pairs of endings. The values are those of the pair with the highest work of separation less the cost of its two cuts, which is the potential's less what the bare slabs gain in DFT. Band edges are those of the unstrained bulk crystals in HSE06, plus any spin–orbit shift from r²SCAN in VASP, lined up by the atoms' potentials in each slab's middle, and followed to the interface along any field there.", "check_against_measurements": {"summary": "The barriers were compared with published measurements on 249 pairs, whatever face was measured and with a pair's two barriers related by its measured gap, and were 0.45 eV off for electrons and 0.53 for holes (root mean square), with the largest misses on wide gaps. Their differences between two substrates under one metal beat predicting none, though for electrons only narrowly without the gaps of over 5 eV, but those between two metals on one substrate didn't: they were 0.44 eV off against 0.38, though 70% of those measured at 0.2 eV or more had the right sign. The works were compared with those of 62 pairs, mostly from liquid drops on ceramics or glass and then raised by 28% (the median by which the solid metals' calculated surface energies exceed their liquids' measured surface tensions), and were 0.76 J/m² too high on average, most of all on nitrides, SiC and diamond, and their differences were worse than predicting none (1.04 against 0.54 J/m²). The dipole is unchecked. Where two metals' barriers were calculated to differ by 0.65 eV or more, the measured difference was typically a third of that, so a ranking of metals is the calculation's, and may not hold in real contacts. The 25 electron barriers that were calculated at 0.6 eV or less, with 1.5 eV or more for holes, were 0.5 eV too low on average. About a fifth of the library was added after this comparison: most of its magnets, ordered alloys and semimetals, every crystal of over 24 atoms, and those with Pr, Nd or a noble gas. Eleven electron barriers with those metals, seven of them Cr's, were then 0.77 eV off, or 0.43 without Cr on BN, which was 2.2 eV too low. Three more were stopped unfinished.", "properties": {"electron barrier": {"bar": "missed, with an error in a change of substrate of 0.63 eV, against a bar of 0.40 and 1.31 for predicting no change", "least_change_taken_as_resolved": "0.65 eV"}, "hole barrier": {"bar": "missed, with an error in a change of substrate of 0.80 eV, against a bar of 0.40 and 1.71 for predicting no change", "least_change_taken_as_resolved": "0.8 eV"}}, "failed": {"a barrier's change between two metals on one substrate": "an error of 0.44 eV, against a bar of 0.40 and 0.38 for predicting no change", "work of separation": "an error in a change of 1.04 J/m², against a bar of 0.45 and 0.54 for predicting no change"}}, "known_limit": "Against measurements of liquid metals on crystals with a gap, this method's works of separation did worse than predicting no change. They are those of ideal, clean faces, and can be many times the measured ones, above all on diamond, SiC and nitrides.", "warnings": ["Nothing tests how far the two crystals would react in time, or whether this interface could be grown. Other faces, endings or oxygen contents can give very different values."], "substrate": {"formula": "HfO2", "space_group": "P2_1/c", "lattice_lengths_A": [5.093, 5.17, 5.267], "face": "(11-1)", "cells_in_the_ending": 1, "outer_planes_before_relaxing": "O, O₂ at 0.5 Å, Hf₂O at 1.0 Å, Hf₂O at 1.4 Å", "on_the_relaxed_bare_face": "each element's outermost atom lies at a depth of 0.0 Å for O and 0.9 Å for Hf", "hse06_gap_eV": 5.67, "r2scan_rvv10_gap_without_spin_orbit_coupling_eV": 4.57, "spin_orbit_coupling_included": true, "bare_ionisation_energy_eV": 7.94, "bare_electron_affinity_eV": 2.28}, "film": {"formula": "Tl", "space_group": "P6_3/mmc", "lattice_lengths_A": [3.499, 3.499, 5.533], "face": "(10-11)", "cells_in_the_ending": 1, "outer_planes_before_relaxing": "Tl, Tl at 0.4 Å, Tl at 2.7 Å", "note": "The lattice lengths are the unstrained crystal's, and the bare levels the strained film's.", "bare_work_function_eV": 3.64}, "fit": "4 cells of Tl(10-11) on 2 of HfO₂(11-1), with [1-210] along [101], in 87.2 Å² and 184 atoms; the film is strained by +3.3% and −4.4% in the plane and +1.4% along its normal", "values": {"electron_barrier_eV": 1.58, "hole_barrier_eV": 4.08, "work_of_separation_J_per_m2": 0.53, "shortest_distance_across_A": 2.49, "interface_dipole_eV": -0.22}, "standard_errors": {}, "definitions": {"electron_barrier_eV": "The substrate's conduction edge less the Fermi level.", "hole_barrier_eV": "The Fermi level less the substrate's valence edge.", "work_of_separation_J_per_m2": "The energy to part the interface into two relaxed slabs, with the film still strained.", "shortest_distance_across_A": "The shortest distance between an atom of the substrate and one of the film.", "interface_dipole_eV": "How far joining raises the film's levels against the substrate's, from where a common vacuum level puts them."}, "search": ["the learned potential PET-MAD, with D3's dispersion, relaxed 32 placings, and has a work of separation of 0.55 J/m² for this one", "HfO₂ ends, before relaxing and in one cell of its face, in O, O₂ at 0.5 Å, Hf₂O at 1.0 Å, Hf₂O at 1.4 Å", "Tl ends, before relaxing and in one cell of its face, in Tl, Tl at 0.4 Å, Tl at 2.7 Å"], "other_endings": [], "bonding": "shortest distance across 2.49 Å (Tl–O, the film's atom first); contacts within 1.17 times their covalent radii and 0.7 Å of both atoms' shortest: Tl–Hf 5.7 per nm² at 3.39–3.69 Å", "structure": {"cell_A": [[6.701, 0.0, 0.0], [-0.268, 13.012, 0.0], [0.0, 0.0, 44.8]], "symbols": "O O O Hf O Hf Hf O Hf O O O O O O Hf O Hf Hf O Hf O O O O O O Hf O Hf Hf O Hf O O O O O O Hf O Hf Hf O Hf O O O O O O Hf O Hf Hf O Hf O O O O O O Hf O Hf Hf O Hf O O O O O O Hf O Hf Hf O Hf O O O O O O Hf O Hf Hf O Hf O O O O O O Hf O Hf Hf O Hf O O O O O O Hf O Hf Hf O Hf O O O O O O Hf O Hf Hf O Hf O O O O O O Hf O Hf Hf O Hf O O O Tl Tl Tl Tl Tl Tl Tl Tl Tl Tl Tl Tl Tl Tl Tl Tl Tl Tl Tl Tl Tl Tl Tl Tl Tl Tl Tl Tl Tl Tl Tl Tl Tl Tl Tl Tl Tl Tl Tl Tl", "substrate_atoms": 144, "positions_from_the_learned_potential_A": [[4.36, 2.14, 6.67], [1.39, 1.3, 7.12], [6.09, 4.48, 7.22], [6.1, 2.25, 7.57], [5.95, 0.16, 7.62], [4.46, 5.87, 7.84], [1.16, 5.16, 8.13], [3.08, 4.29, 7.78], [2.99, 2.24, 8.1], [3.2, 0.11, 8.62], [1.01, 3.19, 8.83], [4.91, 2.4, 9.16], [4.22, 6.13, 9.8], [1.46, 5.44, 10.18], [2.74, 2.02, 10.4], [6.17, 6.36, 10.73], [5.99, 4.32, 10.88], [1.23, 3.39, 10.96], [4.69, 2.76, 11.15], [6.63, 1.84, 11.27], [2.94, 6.34, 11.43], [3.19, 4.17, 11.73], [4.45, 0.74, 11.94], [4.88, 6.46, 12.31], [1.02, 3.81, 12.98], [4.93, 3.02, 13.35], [2.71, 6.12, 13.56], [2.96, 3.93, 13.87], [2.76, 1.91, 14.01], [4.7, 1.02, 14.13], [1.47, 0.35, 14.3], [-0.08, 5.97, 14.42], [6.43, 3.94, 14.56], [-0.03, 1.76, 14.87], [4.45, 4.85, 15.08], [1.66, 4.06, 15.45], [4.5, 1.42, 16.12], [1.71, 0.63, 16.49], [6.19, 3.72, 16.7], [6.44, 1.54, 17.01], [2.76, 6.02, 17.15], [4.7, 5.13, 17.27], [1.47, 4.46, 17.44], [3.4, 3.57, 17.56], [3.21, 1.55, 17.7], [-0.03, 5.87, 18.01], [1.23, 2.46, 18.22], [5.15, 1.66, 18.59], [4.5, 5.53, 19.26], [1.7, 4.74, 19.65], [2.97, 1.31, 19.85], [6.44, 5.65, 20.12], [6.23, 3.63, 20.32], [1.47, 2.72, 20.38], [4.94, 2.08, 20.57], [0.16, 1.16, 20.69], [3.21, 5.63, 20.83], [3.42, 3.45, 21.17], [4.7, 0.05, 21.39], [5.15, 5.84, 21.77], [1.25, 3.06, 22.41], [5.15, 2.29, 22.74], [2.96, 5.36, 22.95], [3.2, 3.22, 23.38], [3.08, 1.19, 23.77], [5.0, 0.3, 23.43], [4.91, 6.11, 23.72], [0.21, 5.3, 23.94], [0.03, 3.22, 23.97], [0.08, 1.0, 24.32], [4.75, 4.15, 24.43], [1.83, 3.34, 24.9], [0.87, 8.64, 6.67], [4.61, 7.81, 7.12], [2.6, 10.99, 7.22], [2.61, 8.76, 7.57], [2.46, 6.66, 7.62], [0.97, 12.38, 7.84], [4.37, 11.67, 8.13], [6.29, 10.79, 7.78], [6.2, 8.75, 8.1], [6.42, 6.61, 8.62], [4.22, 9.7, 8.83], [1.43, 8.91, 9.16], [0.74, 12.64, 9.8], [4.67, 11.94, 10.18], [5.95, 8.53, 10.4], [2.68, 12.87, 10.73], [2.51, 10.83, 10.88], [4.45, 9.9, 10.96], [1.2, 9.27, 11.15], [3.14, 8.35, 11.27], [6.16, 12.84, 11.43], [6.41, 10.67, 11.73], [0.97, 7.25, 11.94], [1.39, 12.96, 12.31], [4.24, 10.32, 12.98], [1.45, 9.53, 13.35], [5.93, 12.62, 13.56], [6.17, 10.44, 13.87], [5.98, 8.41, 14.01], [1.21, 7.53, 14.13], [4.68, 6.86, 14.3], [3.14, 12.47, 14.42], [2.94, 10.45, 14.56], [3.19, 8.26, 14.87], [0.97, 11.36, 15.08], [4.88, 10.57, 15.45], [1.02, 7.92, 16.12], [4.93, 7.13, 16.49], [2.71, 10.23, 16.7], [2.96, 8.04, 17.01], [5.98, 12.52, 17.15], [1.21, 11.63, 17.27], [4.68, 10.96, 17.44], [-0.08, 10.08, 17.56], [6.43, 8.05, 17.7], [3.19, 12.37, 18.01], [4.45, 8.96, 18.22], [1.66, 8.17, 18.59], [1.02, 12.03, 19.26], [4.91, 11.25, 19.64], [6.19, 7.81, 19.85], [2.95, 12.15, 20.12], [2.75, 10.14, 20.31], [4.69, 9.22, 20.39], [1.45, 8.58, 20.57], [3.38, 7.67, 20.69], [6.43, 12.14, 20.82], [-0.06, 9.96, 21.16], [1.22, 6.55, 21.39], [1.67, 12.35, 21.77], [4.47, 9.57, 22.42], [1.68, 8.8, 22.75], [6.18, 11.87, 22.94], [6.42, 9.72, 23.37], [6.3, 7.69, 23.75], [1.51, 6.81, 23.44], [1.43, 12.61, 23.72], [3.43, 11.81, 23.94], [3.27, 9.72, 24.0], [3.31, 7.51, 24.31], [1.27, 10.66, 24.44], [5.08, 9.85, 24.9], [5.03, 10.03, 38.13], [5.23, 0.36, 37.92], [3.35, 11.51, 35.43], [3.5, 1.9, 35.18], [4.97, 13.01, 32.8], [3.34, 9.94, 32.46], [3.55, 1.5, 30.09], [5.04, 11.42, 29.8], [2.99, 9.59, 27.51], [3.71, 12.93, 27.13], [0.14, 3.53, 38.13], [0.07, 6.86, 37.92], [5.16, 5.0, 35.43], [5.04, 8.41, 35.18], [0.08, 6.5, 32.8], [5.15, 3.44, 32.46], [5.06, 8.06, 30.06], [0.02, 4.96, 29.82], [5.34, 3.1, 27.41], [4.68, 6.51, 27.19], [1.68, 10.03, 38.13], [1.88, 0.36, 37.92], [0.0, 11.51, 35.43], [0.15, 1.9, 35.18], [1.62, 13.01, 32.8], [-0.01, 9.94, 32.46], [0.17, 1.52, 30.12], [1.68, 11.46, 29.88], [6.34, 9.68, 27.08], [0.62, 0.02, 27.2], [3.49, 3.53, 38.13], [3.42, 6.86, 37.92], [1.81, 5.0, 35.43], [1.69, 8.41, 35.18], [3.43, 6.5, 32.8], [1.8, 3.44, 32.46], [1.7, 8.01, 30.13], [3.37, 4.95, 29.81], [2.03, 3.1, 27.28], [1.31, 6.47, 27.16]], "relaxed_positions_A": [[4.36, 2.14, 6.67], [1.39, 1.3, 7.12], [6.09, 4.48, 7.22], [6.1, 2.25, 7.57], [5.95, 0.16, 7.62], [4.46, 5.87, 7.84], [1.16, 5.16, 8.13], [3.08, 4.29, 7.78], [2.99, 2.24, 8.1], [3.2, 0.11, 8.62], [1.01, 3.19, 8.83], [4.91, 2.4, 9.16], [4.22, 6.13, 9.8], [1.46, 5.44, 10.18], [2.74, 2.02, 10.4], [6.17, 6.36, 10.73], [5.99, 4.32, 10.88], [1.23, 3.39, 10.96], [4.69, 2.76, 11.15], [6.63, 1.84, 11.27], [2.94, 6.34, 11.43], [3.19, 4.17, 11.73], [4.45, 0.74, 11.94], [4.88, 6.46, 12.31], [1.02, 3.81, 12.98], [4.93, 3.02, 13.35], [2.71, 6.12, 13.56], [2.96, 3.93, 13.87], [2.76, 1.91, 14.01], [4.7, 1.02, 14.13], [1.47, 0.35, 14.3], [-0.08, 5.97, 14.42], [6.43, 3.94, 14.56], [-0.03, 1.76, 14.87], [4.45, 4.85, 15.08], [1.66, 4.06, 15.45], [4.5, 1.42, 16.12], [1.71, 0.63, 16.49], [6.19, 3.72, 16.7], [6.44, 1.54, 17.01], [2.76, 6.02, 17.15], [4.7, 5.13, 17.27], [1.47, 4.46, 17.44], [3.4, 3.57, 17.56], [3.21, 1.55, 17.7], [-0.03, 5.87, 18.01], [1.23, 2.46, 18.22], [5.15, 1.66, 18.59], [4.5, 5.53, 19.26], [1.7, 4.75, 19.63], [2.98, 1.32, 19.84], [6.44, 5.65, 20.14], [6.23, 3.63, 20.27], [1.47, 2.73, 20.4], [4.94, 2.09, 20.59], [0.18, 1.17, 20.69], [3.21, 5.64, 20.84], [3.43, 3.46, 21.16], [4.71, 0.05, 21.38], [5.16, 5.82, 21.75], [1.24, 3.13, 22.38], [5.17, 2.3, 22.73], [2.96, 5.39, 22.95], [3.19, 3.24, 23.39], [3.07, 1.2, 23.67], [5.01, 0.32, 23.45], [4.93, 6.13, 23.73], [0.21, 5.32, 23.92], [0.03, 3.24, 23.97], [0.12, 1.03, 24.28], [4.76, 4.16, 24.42], [1.83, 3.34, 24.87], [0.87, 8.64, 6.67], [4.61, 7.81, 7.12], [2.6, 10.99, 7.22], [2.61, 8.76, 7.57], [2.46, 6.66, 7.62], [0.97, 12.38, 7.84], [4.37, 11.67, 8.13], [6.29, 10.79, 7.78], [6.2, 8.75, 8.1], [6.42, 6.61, 8.62], [4.22, 9.7, 8.83], [1.43, 8.91, 9.16], [0.74, 12.64, 9.8], [4.67, 11.94, 10.18], [5.95, 8.53, 10.4], [2.68, 12.87, 10.73], [2.51, 10.83, 10.88], [4.45, 9.9, 10.96], [1.2, 9.27, 11.15], [3.14, 8.35, 11.27], [6.16, 12.84, 11.43], [6.41, 10.67, 11.73], [0.97, 7.25, 11.94], [1.39, 12.96, 12.31], [4.24, 10.32, 12.98], [1.45, 9.53, 13.35], [5.93, 12.62, 13.56], [6.17, 10.44, 13.87], [5.98, 8.41, 14.01], [1.21, 7.53, 14.13], [4.68, 6.86, 14.3], [3.14, 12.47, 14.42], [2.94, 10.45, 14.56], [3.19, 8.26, 14.87], [0.97, 11.36, 15.08], [4.88, 10.57, 15.45], [1.02, 7.92, 16.12], [4.93, 7.13, 16.49], [2.71, 10.23, 16.7], [2.96, 8.04, 17.01], [5.98, 12.52, 17.15], [1.21, 11.63, 17.27], [4.68, 10.96, 17.44], [-0.08, 10.08, 17.56], [6.43, 8.05, 17.7], [3.19, 12.37, 18.01], [4.45, 8.96, 18.22], [1.66, 8.17, 18.59], [1.02, 12.03, 19.26], [4.92, 11.25, 19.63], [6.19, 7.82, 19.84], [2.95, 12.15, 20.14], [2.75, 10.14, 20.27], [4.69, 9.23, 20.41], [1.46, 8.59, 20.59], [3.4, 7.67, 20.69], [6.43, 12.15, 20.83], [-0.05, 9.97, 21.15], [1.23, 6.55, 21.39], [1.68, 12.33, 21.75], [4.46, 9.65, 22.39], [1.69, 8.81, 22.73], [6.19, 11.9, 22.94], [6.42, 9.75, 23.38], [6.29, 7.71, 23.64], [1.52, 6.83, 23.46], [1.44, 12.63, 23.73], [3.44, 11.83, 23.94], [3.28, 9.74, 24.01], [3.36, 7.55, 24.26], [1.28, 10.67, 24.42], [5.09, 9.86, 24.87], [5.01, 9.91, 37.9], [5.2, 0.23, 37.68], [3.33, 11.38, 35.19], [3.47, 1.78, 34.94], [4.95, 12.88, 32.57], [3.32, 9.82, 32.23], [3.48, 1.43, 29.94], [4.99, 11.46, 29.62], [3.12, 9.63, 27.49], [3.51, 12.98, 26.91], [0.12, 3.4, 37.9], [0.04, 6.74, 37.68], [5.14, 4.88, 35.19], [5.01, 8.28, 34.94], [0.06, 6.37, 32.57], [5.13, 3.31, 32.23], [5.04, 8.04, 29.95], [0.02, 5.0, 29.63], [5.19, 3.1, 27.39], [4.71, 6.58, 27.08], [1.66, 9.91, 37.9], [1.85, 0.23, 37.68], [-0.02, 11.38, 35.19], [0.12, 1.78, 34.94], [1.6, 12.88, 32.57], [-0.03, 9.82, 32.23], [0.13, 1.51, 29.99], [1.61, 11.44, 29.69], [6.45, 9.69, 27.13], [0.44, 0.08, 27.06], [3.47, 3.4, 37.9], [3.4, 6.74, 37.68], [1.79, 4.88, 35.19], [1.66, 8.28, 34.94], [3.41, 6.37, 32.57], [1.77, 3.31, 32.23], [1.67, 7.97, 29.97], [3.37, 4.99, 29.66], [1.89, 3.17, 27.35], [1.35, 6.62, 26.98]], "largest_force_eV_per_A": 0.039}, "run_times": ["structure search with the learned potential PET-MAD and D3 (184 atoms): 307 s on 16 vCPUs (AMD EPYC).", "r²SCAN+rVV10 potentials and edges of a bulk crystal in our DFT code (12 atoms): 13 s on 16 vCPUs (AMD EPYC).", "HSE06 band edges of a bulk crystal in our DFT code (12 atoms): 9 s on 16 vCPUs (AMD EPYC).", "r²SCAN+rVV10 relaxation of a slab in our DFT code, 3 runs (40 to 184 atoms): 79 to 1,685 s each on 16 vCPUs (AMD EPYC).", "r²SCAN+rVV10 single point of a slab in our DFT code (184 atoms): 383 s on 60 vCPUs (AMD EPYC).", "r²SCAN+rVV10 single point of a slab in our DFT code, 2 runs (40 to 144 atoms): 66 to 804 s each on 16 vCPUs (AMD EPYC, Intel Xeon)."]}